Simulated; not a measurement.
{"title": "La dissolved in IrAl", "series": ["Guests in IrAl, on the Al site", "Guests in IrAl, on the Ir site", "La in intermetallic compounds, on a host atom's site"], "method": "Plane-wave PAW DFT in our DFT code, in a neutral periodic cell of the ideal crystal, of fixed size, at 0 K, with no zero-point energy or spin–orbit coupling. The learned potential PET-OMat-S 1.0 proposed starting structures, and gives none of the values. r²SCAN relaxed them with quicker settings: a 2×2×2 k-mesh, a smearing of 0.2 eV, coarser grids, larger cores for a host's late metals, and plane waves that fade out around 390 eV. r²SCAN's energies are single points at those structures, on a 5×5×5 mesh (interpolated from a coarser one) with that cutoff at 570 eV and a search for lower electronic and magnetic states, and are extrapolated from a smearing of 0.1 eV to none. PBEsol, RPBE and optB86b-vdW gave single points on the coarse mesh, with spin only where r²SCAN has moments and with those structures stretched to each one's own lattice, and take r²SCAN's correction for the mesh.", "definitions": "A solution energy is that of putting one guest atom in the crystal, and is positive where that costs energy. The guest comes from double hexagonal close-packed La. A removed host atom joins its own pure element (face-centred cubic Ir; face-centred cubic Al), so energies for different sites aren't for one equilibrium. A relaxation volume is by how much the defect would swell a free crystal, from the cell's pressure. The strain energy is roughly what that swelling would take off the solution energy, and hasn't been taken off.", "known_errors": "These solution energies haven't been checked against measurements. In tests, a final mesh 1.6 times as dense moved 9 solution energies by 0.03 eV on average (0.9% of their size, and 0.06 eV at most). Cells of twice the size moved 15 solution energies by 0.05 eV on average (1.4% of their size, and 0.19 eV at most). VASP in our DFT code's place moved 9 solution energies by 0.01 eV on average (0.3% of their size, and 0.03 eV at most).", "doubts": ["Some of these results are doubtful; see the notes after them."], "host": {"name": "IrAl", "structure": "CsCl type", "space_group": "Pm-3m (221)", "r²SCAN lattice constants, Å": [2.994, 2.994, 2.994], "r²SCAN bulk modulus, GPa": 250, "supercell": "108 sites, at least 12.7 Å from their images", "formation energy, eV per atom": {"r²SCAN": -1.04, "PBEsol": -0.93, "RPBE": -0.92, "optB86b-vdW": -0.93}, "r²SCAN mean Bader charges, e": {"Ir": -2.33, "Al": 2.33}}, "sites": {"on the Ir site": {"solution energy, eV": {"against pure Ir": {"r²SCAN": 6.66, "PBEsol": 5.92, "RPBE": 5.69, "optB86b-vdW": 5.76}}, "agreement": "r²SCAN, PBEsol, RPBE and optB86b-vdW put it from 5.69 to 6.66 eV, a spread of 15% of r²SCAN's value.", "in r²SCAN": {"guest's nearest atoms' distances, Å": {"Al": [2.8, 2.8, 2.8, 2.8, 2.8, 2.8, 2.8, 2.8], "Ir": [2.99, 2.99, 2.99, 3.0, 3.0, 3.0]}, "guest's Bader charge, e": 0.9, "guest's Bader volume, Å³": 17.3, "guest's moment, μB": 0.0, "relaxation volume, Å³": 21.4, "those distances in the perfect crystal, Å": {"Al": [2.59, 2.59, 2.59, 2.59, 2.59, 2.59, 2.59, 2.59], "Ir": [2.99, 2.99, 2.99, 2.99, 2.99, 2.99]}, "guest's distance from the site, Å": 0.0, "largest move of a host atom, Å": 0.21, "strain energy of the fixed cell, eV": 0.25, "atoms around the guest (x y z from it, Å)": "Al 1.62 -1.62 -1.62; Al -1.62 -1.62 -1.62; Al 1.62 1.62 -1.62; Al -1.62 1.62 -1.62; Al -1.62 -1.62 1.62; Al 1.62 -1.61 1.62; Al -1.62 1.62 1.62; Al 1.62 1.62 1.62; Ir 0.00 -2.99 0.00; Ir -2.99 0.00 0.00; Ir 2.99 0.00 0.00; Ir 0.00 3.00 0.00; Ir 0.00 0.00 -3.00; Ir 0.00 0.00 3.00"}}, "on the Al site": {"solution energy, eV": {"against pure Al": {"r²SCAN": 4.66, "PBEsol": 4.04, "RPBE": 3.89, "optB86b-vdW": 3.85}}, "agreement": "r²SCAN, PBEsol, RPBE and optB86b-vdW put it from 3.85 to 4.66 eV, a spread of 17% of r²SCAN's value.", "in r²SCAN": {"guest's nearest atoms' distances, Å": {"Ir": [2.76, 2.76, 2.76, 2.76, 2.76, 2.76, 2.76, 2.76], "Al": [3.07, 3.07, 3.07, 3.07, 3.07, 3.07]}, "guest's Bader charge, e": 1.22, "guest's Bader volume, Å³": 15.1, "guest's moment, μB": 0.0, "relaxation volume, Å³": 20.1, "those distances in the perfect crystal, Å": {"Ir": [2.59, 2.59, 2.59, 2.59, 2.59, 2.59, 2.59, 2.59], "Al": [2.99, 2.99, 2.99, 2.99, 2.99, 2.99]}, "guest's distance from the site, Å": 0.0, "largest move of a host atom, Å": 0.17, "strain energy of the fixed cell, eV": 0.22, "atoms around the guest (x y z from it, Å)": "Ir -1.59 -1.59 1.59; Ir -1.59 1.59 1.59; Ir 1.59 -1.59 -1.59; Ir 1.59 1.59 -1.59; Ir -1.59 1.59 -1.59; Ir -1.59 -1.59 -1.59; Ir 1.59 -1.59 1.59; Ir 1.59 1.59 1.59; Al 0.00 0.00 3.07; Al 0.00 0.00 -3.07; Al -3.07 0.00 0.00; Al 3.07 0.00 0.00; Al 0.00 -3.07 0.00; Al 0.00 3.07 0.00"}}}, "notes_on_the_results": {"doubts": ["In r²SCAN this ideal crystal would gain by forming vacancies at any chemical potentials, so a real one probably differs from it, and nothing is given for an equilibrium.", "In r²SCAN the guest and a vacancy on the Ir sites still attract by 0.49 eV when 4.23 Å apart. If that comes from the cell's size, that site's solution, binding and activation energies are off by up to as much."]}, "run_times": ["r²SCAN relaxation of the perfect supercell, in our DFT code (108 atoms): 48 s on 16 vCPUs (AMD EPYC).", "r²SCAN single points at the full cutoff, on the fine mesh with a search for lower electronic states, and on the coarse mesh, in our DFT code, 3 runs (108 atoms): 36 to 44 s each on one H100.", "single points in PBEsol, RPBE, optB86b-vdW, in our DFT code, 3 runs (108 atoms): 10 to 11 s each on one H100.", "relaxations of a reference crystal or molecule in each functional, in our DFT code, 8 runs (1 to 4 atoms): 6 to 107 s each on 8 vCPUs (AMD EPYC, Intel Xeon).", "a search for single sites' forms with the learned potential PET-OMat-S 1.0, which only proposes structures, 2 runs (108 atoms): 57 to 60 s each on 4 vCPUs (AMD EPYC).", "r²SCAN relaxations of one site, in our DFT code, 2 runs (108 atoms): 48 to 116 s each on 8 vCPUs (AMD EPYC 9755, Intel Xeon Platinum 8488C)."]}